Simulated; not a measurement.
{"formula": "Ba7Al4Bi9", "space_group": "Pmmn", "property": "orbital make-up of the electronic states", "method": {"name": "r²SCAN+rVV10, with Löwdin's projections of the states", "program": "our DFT code", "known_error": "In our tests on 61 crystals, our DFT code and VASP agreed within 0.05 eV on a centre and 1 point on a share nine times in ten, but another choice of orbitals often changes a share by 10 to 60% of itself, and typically moves a centre by 0.1 eV, or by 0.3 for an early metal's d and 0.7 for a metal's p."}, "notes": ["Our DFT code projects the states on free atoms' orbitals, made orthogonal by Löwdin's method, and our own script averages over energy, so counts and shares are approximate.", "A shell's centre is the mean energy of the middle 80% of its filled states, over all its element's atoms, and its marks are the means around their 10% and 90% points. Its count includes its share of the bonds, so a formally empty shell has one too.", "Energies are from the Fermi level, and states are counted down to −17 eV. A shell may have gaps between its marks, so its centre is a mean and needn't be a level. Weight in a distant band can pull a mark far out, and the centre too.", "Densities of states are of both spins, and are converged to about 5%, except beside narrow peaks and in dips. Those at the Fermi level are averaged over about 0.1 eV, so beside a steep edge they take in its tail.", "The rest of the states lies in shells that aren't named, such as most elements' outer s, or in no orbital, as between the atoms. Most metals' empty p shells aren't projected on, so their neighbours' counts and shares take in part of that weight.", "The empty d shell of Ba is projected on for the shares, and not for the counts.", "The d shell of Ba is wide enough to take in part of the neighbours' states, so its weight at the Fermi level can be too high.", "These states are calculated without spin–orbit coupling, which would split Ba 5p and Bi 6p."], "values": {"filled_shells": {"Ba 5p": {"electrons_per_atom": 6.0, "centre_eV": -14.23, "lower_mark_eV": -14.4, "upper_mark_eV": -13.8}, "Al 3p": {"electrons_per_atom": 2.1, "centre_eV": null, "lower_mark_eV": null, "upper_mark_eV": -1.5}, "Bi 6s": {"electrons_per_atom": 1.7, "centre_eV": -10.73, "lower_mark_eV": -11.6, "upper_mark_eV": -7.8}, "Bi 6p": {"electrons_per_atom": 4.2, "centre_eV": -2.06, "lower_mark_eV": -4.6, "upper_mark_eV": -0.9}}, "states_at_the_fermi_level_per_eV_per_atom": 0.029, "mean_states_per_eV_per_atom_in_ranges_from_the_fermi_level": {"−1.5 to 0 eV": 0.55, "−0.3 to 0 eV": 0.031, "0 to 0.3 eV": 0.04, "0 to 1.5 eV": 0.38}, "shares_at_the_fermi_level_percent": {"Bi 6p": 65, "Al 3p": 14, "Ba 5d": 7, "Bi 6s": 6, "the rest": 7}, "states_at_the_fermi_level_per_eV_per_atom_of_its_element": {"Ba 5d": 0.006, "Al 3p": 0.021, "Bi 6s": 0.004, "Bi 6p": 0.042}}, "structure": {"origin_choice": 2, "cell": {"a": 11.152, "b": 18.31, "c": 7.28}, "sites": [["Ba", "2a", 0.25, 0.25, 0.0795], ["Ba", "4e", 0.25, 0.5418, 0.0409], ["Ba", "8g", 0.0204, 0.626, 0.5426], ["Al", "4e", 0.25, 0.1208, 0.7413], ["Al", "4f", 0.5685, 0.25, 0.9466], ["Bi", "2a", 0.25, 0.25, 0.5426], ["Bi", "2b", 0.25, 0.75, 0.3231], ["Bi", "2b", 0.25, 0.75, 0.7854], ["Bi", "4e", 0.25, 0.005, 0.5157], ["Bi", "8g", 0.0418, 0.1149, 0.9579]], "relaxed_in": "r²SCAN+rVV10", "starting_structure": "a guess, made by putting other elements into another crystal's structure, and relaxing or resizing it with learned potentials"}, "ground_state": {"method": "r²SCAN+rVV10", "program": "our DFT code", "energy_above_hull_meV_per_atom": 0, "magnetic_order": "none"}, "notes_on_the_results": {"notes": ["Part of Al 3p lies far down, among the s bands, which pull its lower mark down to −11.2 eV, and can pull its centre too, which comes out at −4.27 eV, so neither is given as a value.", "Within 1.5 eV of the Fermi level the density of states, per eV and atom and averaged over about 0.1 eV, is highest (1.07) at −1.20 eV. It stays above half of that from −2.73 to −0.63 eV, which reaches beyond those 1.5 eV. Within 1.5 eV of the Fermi level it is lowest (0.029) at the Fermi level."]}, "run_times": {"this_property": ["Our DFT code, r²SCAN+rVV10 single point with density of states, 2 runs (40 atoms, 60 k-points, 216-point k-mesh for the density of states): 7.0 to 10 min each on 16 vCPUs (Intel Xeon).", "Of these, the runs added for the analysis of the shells (methods run: r²SCAN+rVV10) used 1.9 vCPU-hours.", "Of these, the runs added for the analysis of the Fermi level (methods run: r²SCAN+rVV10) used 2.8 vCPU-hours.", "A calculation may also rest on runs that weren't added for it."]}}